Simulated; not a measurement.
{"property": "energy of slip along a plane", "host": "Ir", "host_structure": "fcc", "slip": "slip by 1/2[1 -1 0] on (1 1 0)", "series": ["The slip by 1/2[1 -1 0] on (1 1 0) in fcc crystals", "Slip in fcc Ir"], "definition": "It's the generalised stacking-fault energy: the excess over the perfect crystal, for each unit of area, as the crystal above a plane slips on that below. Its highest value is the unstable fault energy, and isn't a dislocation's Peierls barrier. On the straight path the atoms and the cell relax only along the normal. Its second half mirrors its first. No atom relaxes along the vector, and the plane keeps its smallest cell, so a lower route may exist.", "method": "r²SCAN, with plane waves and PAW, in a leaning periodic cell of 16 atoms with no vacuum, and one slip plane in its 22 Å. The learned potential PET-MAD mapped 121 shifts, up to 0.9 Å to either side of the straight path. It found no route over 4% lower, and r²SCAN's top fell by under 2% when it was shaken and freed sideways. The plane waves faded out smoothly about a cutoff of 570 eV, with Gaussian smearing of 0.2 eV, and energies are taken to zero width. It was relaxed on 17×12×2 (generalised) k-points, and its energy is on 32×22×4 (generalised). The DFT code's search for lower electronic states ran on each final structure, and included magnetic ones. PBEsol, RPBE and LDA repeated the highest points as single points on r²SCAN's structures, at 330, 330 and 330 eV. The structures were scaled by 0.996 for PBEsol, 1.011 for RPBE and 0.991 for LDA, which brings the pure host to that functional's own volume. There is no spin–orbit coupling, and no vibration or temperature. Neighbours are listed out to 3.32 Å, or to 1.22 times the nearest one's distance if that is more.", "known_errors": "The energy of slip hasn't been checked against measurements. Cells half as long again moved six curves' tops by 0.3% on average. A search on a wider grid, with about four times the points, found no lower unbroken path for any of 20 curves drawn at random.", "geometry_r2SCAN": {"vector_in_the_printed_cells_ang": [2.719, 0.0, 0.0], "its_length_ang": 2.719, "gap_between_the_atomic_planes_ang": 1.359}, "straight_path": {"highest_energy_mJ_per_m2": {"r2SCAN": 1421, "PBEsol": 1509, "RPBE": 1289, "LDA": 1531}, "agreement": "The methods agree on the sign. They span 242, or 17% of their mean size.", "its_share_of_the_vector": 0.5, "steepest_slope_r2SCAN_GPa": 21.26, "curve_r2SCAN": {"share_of_the_vector": [0.1, 0.2, 0.3, 0.4, 0.5], "energy_mJ_per_m2": [302, 861, 1260, 1401, 1421], "restoring_stress_GPa": [19.24, 19.16, 9.48, 2.02, 0.0], "expansion_along_the_normal_ang": [0.01, 0.04, 0.11, 0.16, 0.18], "shortest_distance_across_the_plane_ang": ["Ir–Ir 2.63", "Ir–Ir 2.59", "Ir–Ir 2.58", "Ir–Ir 2.57", "Ir–Ir 2.56"]}, "at_the_highest_point_r2SCAN": {"on_the_coarser_mesh_mJ_per_m2": 1465, "nearest_inequivalent_atoms": [{"element": "Ir", "height_ang": -4.85, "neighbours_ang": "1 Ir at 2.703, 7 Ir at 2.716, 4 Ir at 2.720", "bader_charge_e": 0.02}, {"element": "Ir", "height_ang": -3.5, "neighbours_ang": "1 Ir at 2.652, 5 Ir at 2.715, 6 Ir at 2.721", "bader_charge_e": 0.0}, {"element": "Ir", "height_ang": -2.13, "neighbours_ang": "4 Ir at 2.683, 3 Ir at 2.718, 4 Ir at 2.722, 2 Ir at 3.274", "bader_charge_e": 0.02}, {"element": "Ir", "height_ang": -0.85, "neighbours_ang": "2 Ir at 2.561, 1 Ir at 2.652, 4 Ir at 2.683, 2 Ir at 2.719, 2 Ir at 3.274", "bader_charge_e": -0.04}], "cell_ang": [[2.719, 0.0, 0.0], [0.0, 3.845, 0.0], [-1.359, 0.0, 21.93]], "atoms_ang": ["Ir 1.359 1.923 0.711", "Ir 0.000 0.000 2.070", "Ir 1.359 1.923 3.443", "Ir 0.000 0.000 4.785", "Ir 1.359 1.923 6.147", "Ir 0.000 0.000 7.498", "Ir 1.359 1.923 8.864", "Ir 0.000 0.000 10.150", "Ir 0.000 1.923 11.842", "Ir 1.359 0.000 13.129", "Ir 0.000 1.923 14.495", "Ir 1.359 0.000 15.846", "Ir 0.000 1.923 17.207", "Ir 1.359 0.000 18.549", "Ir 0.000 1.923 19.922", "Ir 1.359 0.000 21.282"]}}, "perfect_crystal_r2SCAN": {"space_group": "Fm-3m (225)", "unstrained_cell_to_which_the_indices_refer": {"a_ang": 3.845, "b_ang": 3.845, "c_ang": 3.845, "alpha": 90.0, "beta": 90.0, "gamma": 90.0}, "bulk_modulus_at_fixed_shape_and_sites_GPa": 377, "atoms": [{"element": "Ir", "neighbours_ang": "12 Ir at 2.719", "bader_charge_e": 0.0}]}, "run_times": ["r²SCAN relaxation of the perfect crystal, in the DFT code (1 atoms): 14 s on 8 vCPUs (AMD EPYC).", "a search of paths of slip on the learned potential PET-MAD (10 atoms): 24 s on 16 vCPUs (Intel Xeon).", "r²SCAN single points of the perfect crystal, in the DFT code, in which at least one calculation stopped for want of memory (16 atoms): 618 s on 8 vCPUs (AMD EPYC).", "r²SCAN relaxations and single points along a slip, in the DFT code (16 atoms): 1,510 s on 16 vCPUs (AMD EPYC).", "r²SCAN relaxations and single points along a slip, in the DFT code, in which at least one calculation stopped for want of memory (16 atoms): 542 s on 16 vCPUs (AMD EPYC).", "PBEsol search for the perfect crystal's volume, in the DFT code (1 atoms): 5 s on 8 vCPUs (AMD EPYC).", "PBEsol single points on r²SCAN's structures, in the DFT code (16 atoms): 145 s on 16 vCPUs (AMD EPYC).", "RPBE search for the perfect crystal's volume, in the DFT code (1 atoms): 4 s on 8 vCPUs (AMD EPYC).", "RPBE single points on r²SCAN's structures, in the DFT code (16 atoms): 259 s on 16 vCPUs (AMD EPYC).", "LDA search for the perfect crystal's volume, in the DFT code (1 atoms): 4 s on 8 vCPUs (AMD EPYC).", "LDA single points on r²SCAN's structures, in the DFT code (16 atoms): 211 s on 16 vCPUs (AMD EPYC)."]}